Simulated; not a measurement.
{"material": "I4₁/amd Zr₉S₂(001) on I-42m Cu₂HgSiTe₄(001)", "family": "metals on semiconductors and insulators", "design": {"substrate": "Cu2HgSiTe4", "film": "Zr9S2", "fit": 1}, "method": "One abrupt interface between two stoichiometric slabs in vacuum, at 0 K, with the film strained to the substrate. Indices are on the axes of each space group's standard setting. Each crystal was relaxed beforehand in r²SCAN+rVV10 in VASP. The learned potential PET-MAD ranked its faces and endings, and with D3 chose the arrangement, and but for magnetic metals and some other magnets set the film's thinning and inner displacements and each slab's far face, which DFT holds as they are. r²SCAN+rVV10 in our DFT code (PAW, 480 eV, dipole correction) relaxed up to 6 Å on each side of the interface, and the same atoms of each slab alone, for up to three pairs of endings. The values are those of the pair with the highest work of separation less the cost of its two cuts, which is the potential's less what the bare slabs gain in DFT. Band edges are those of the unstrained bulk crystals in HSE06, plus any spin–orbit shift from r²SCAN in VASP, lined up by the atoms' potentials in each slab's middle, and followed to the interface along any field there.", "check_against_measurements": {"summary": "The barriers were compared with published measurements on 249 pairs, whatever face was measured and with a pair's two barriers related by its measured gap, and were 0.45 eV off for electrons and 0.53 for holes (root mean square), with the largest misses on wide gaps. Their differences between two substrates under one metal beat predicting none, though for electrons only narrowly without the gaps of over 5 eV, but those between two metals on one substrate didn't: they were 0.44 eV off against 0.38, though 70% of those measured at 0.2 eV or more had the right sign. The works were compared with those of 62 pairs, mostly from liquid drops on ceramics or glass and then raised by 28% (the median by which the solid metals' calculated surface energies exceed their liquids' measured surface tensions), and were 0.76 J/m² too high on average, most of all on nitrides, SiC and diamond, and their differences were worse than predicting none (1.04 against 0.54 J/m²). The dipole is unchecked. Where two metals' barriers were calculated to differ by 0.65 eV or more, the measured difference was typically a third of that, so a ranking of metals is the calculation's, and may not hold in real contacts. The 25 electron barriers that were calculated at 0.6 eV or less, with 1.5 eV or more for holes, were 0.5 eV too low on average. About a fifth of the library was added after this comparison: most of its magnets, ordered alloys and semimetals, every crystal of over 24 atoms, and those with Pr, Nd or a noble gas. Eleven electron barriers with those metals, seven of them Cr's, were then 0.77 eV off, or 0.43 without Cr on BN, which was 2.2 eV too low. Three more were stopped unfinished.", "properties": {"electron barrier": {"bar": "missed, with an error in a change of substrate of 0.63 eV, against a bar of 0.40 and 1.31 for predicting no change", "least_change_taken_as_resolved": "0.65 eV"}, "hole barrier": {"bar": "missed, with an error in a change of substrate of 0.80 eV, against a bar of 0.40 and 1.71 for predicting no change", "least_change_taken_as_resolved": "0.8 eV"}}, "failed": {"a barrier's change between two metals on one substrate": "an error of 0.44 eV, against a bar of 0.40 and 0.38 for predicting no change", "work of separation": "an error in a change of 1.04 J/m², against a bar of 0.45 and 0.54 for predicting no change"}}, "warnings": ["Spin–orbit coupling may close or invert Cu₂HgSiTe₄'s gap, which these edges don't allow for, so they may be out by a few tenths of an eV.", "Only those faces of Zr₉S₂ that have small cells were tried, so it may have one of lower energy.", "Nothing tests how far the two crystals would react in time, or whether this interface could be grown. Other faces, endings or oxygen contents can give very different values."], "caution": "Some of these results are doubtful; see the notes after them.", "substrate": {"formula": "Cu2HgSiTe4", "space_group": "I-42m", "lattice_lengths_A": [6.121, 6.121, 11.793], "face": "(001)", "cells_in_the_ending": 1, "outer_planes_before_relaxing": "Cu, Te₂ at 1.4 Å, HgSi at 2.9 Å (the cut goes through a plane of Cu₂, and leaves it partly filled, with Cu)", "on_the_relaxed_bare_face": "each element's outermost atom lies at a depth of 0.0 Å for Cu, 0.0 Å for Te, 1.6 Å for Hg and 1.7 Å for Si", "hse06_gap_eV": 0.69, "r2scan_rvv10_gap_without_spin_orbit_coupling_eV": 0.3, "spin_orbit_coupling_included": true, "bare_ionisation_energy_eV": 4.79, "bare_electron_affinity_eV": 4.1}, "film": {"formula": "Zr9S2", "space_group": "I4_1/amd", "lattice_lengths_A": [9.785, 9.785, 19.189], "face": "(001)", "cells_in_the_ending": 1, "outer_planes_before_relaxing": "Zr₂, Zr₅ at 0.9 Å, Zr at 1.2 Å, Zr₂ at 2.0 Å", "on_the_relaxed_bare_face": "each element's outermost atom lies at a depth of 0.0 Å for Zr and 3.2 Å for S", "note": "The lattice lengths are the unstrained crystal's, and the bare levels the strained film's.", "bare_work_function_eV": 3.66}, "fit": "2 cells of Zr₉S₂(001) on 5 of Cu₂HgSiTe₄(001), with [1-10] along [120], in 187.4 Å² and 292 atoms; the film is strained by −1.1% and −1.1% in the plane and +1.0% along its normal", "values": {"electron_barrier_eV": 0.45, "hole_barrier_eV": 0.24, "work_of_separation_J_per_m2": 2.9, "shortest_distance_across_A": 2.54, "interface_dipole_eV": -0.89}, "standard_errors": {"electron_barrier_eV": 0.2, "hole_barrier_eV": 0.2, "interface_dipole_eV": 0.2}, "definitions": {"electron_barrier_eV": "The substrate's conduction edge less the Fermi level.", "hole_barrier_eV": "The Fermi level less the substrate's valence edge.", "work_of_separation_J_per_m2": "The energy to part the interface into two relaxed slabs, with the film still strained.", "shortest_distance_across_A": "The shortest distance between an atom of the substrate and one of the film.", "interface_dipole_eV": "How far joining raises the film's levels against the substrate's, from where a common vacuum level puts them.", "standard_errors": "Rough allowances for tied endings, a field in a slab, charge in r²SCAN's bands or a semimetal's gap on the k-mesh. They aren't statistical, and leave out the method's own error."}, "search": ["the learned potential PET-MAD, with D3's dispersion, relaxed 64 placings of 2 pairs of endings, and has a work of separation of 2.85 J/m² for this one", "Cu₂HgSiTe₄ ends, before relaxing and in one cell of its face, in Cu, Te₂ at 1.4 Å, HgSi at 2.9 Å (the cut goes through a plane of Cu₂, and leaves it partly filled, with Cu)", "Zr₉S₂ ends, before relaxing and in one cell of its face, in Zr₂, Zr₅ at 0.9 Å, Zr at 1.2 Å, Zr₂ at 2.0 Å"], "other_endings": ["in the same DFT with Zr₉S₂ ending in Zr₂, Zr₂ at 0.7 Å, S₄ at 1.1 Å, Zr₂ at 1.4 Å, which ranks 1.39 J/m² behind: electron barrier 0.39 eV, hole barrier 0.31 eV, dipole −0.86 eV and work of separation 1.51 J/m², with a bare work function of 3.62 eV for Zr₉S₂ and Zr–Cu nearest across (its joined cell's furthest atom, of Cu, moved 1.97 Å; less sure, for a rearranged joined cell, a rearranged bare slab and the start of a reaction or of mixing)"], "bonding": "shortest distance across 2.54 Å (Zr–Cu, the film's atom first); contacts within 1.17 times their covalent radii and 0.7 Å of both atoms' shortest: Zr–Cu 9.1 per nm² at 2.54–3.19 Å, Zr–Te 23.5 per nm² at 2.75–3.28 Å, Zr–Si 1.1 per nm² at 2.80–2.86 Å, Zr–Hg 3.7 per nm² at 2.89–3.44 Å", "structure": {"cell_A": [[6.121, 12.243, 0.0], [-12.243, 6.121, 0.0], [0.0, 0.0, 50.4]], "symbols": "Cu Te Te Hg Si Te Te Cu Cu Te Te Hg Si Te Te Cu Cu Te Te Hg Si Te Te Cu Cu Te Te Hg Si Te Te Cu Cu Te Te Hg Si Te Te Cu Cu Te Te Hg Si Te Te Cu Cu Te Te Hg Si Te Te Cu Cu Te Te Hg Si Te Te Cu Cu Te Te Hg Si Te Te Cu Cu Te Te Hg Si Te Te Cu Cu Te Te Hg Si Te Te Cu Cu Te Te Hg Si Te Te Cu Cu Te Te Hg Si Te Te Cu Cu Te Te Hg Si Te Te Cu Cu Te Te Hg Si Te Te Cu Cu Te Te Hg Si Te Te Cu Cu Te Te Hg Si Te Te Cu Cu Te Te Hg Si Te Te Cu Cu Te Te Hg Si Te Te Cu Cu Te Te Hg Si Te Te Cu Zr Zr Zr Zr S S S S Zr Zr Zr Zr Zr Zr Zr Zr Zr Zr Zr Zr Zr Zr Zr Zr Zr Zr S S S S Zr Zr Zr Zr Zr Zr Zr Zr Zr Zr Zr Zr Zr Zr Zr Zr Zr Zr S S S S Zr Zr Zr Zr Zr Zr Zr Zr Zr Zr Zr Zr Zr Zr Zr Zr Zr Zr S S S S Zr Zr Zr Zr Zr Zr Zr Zr Zr Zr Zr Zr Zr Zr Zr Zr Zr Zr S S S S Zr Zr Zr Zr Zr Zr Zr Zr Zr Zr Zr Zr Zr Zr Zr Zr Zr Zr S S S S Zr Zr Zr Zr Zr Zr Zr Zr Zr Zr Zr Zr Zr Zr", "substrate_atoms": 160, "positions_from_the_learned_potential_A": [[-3.06, 6.17, 7.44], [-4.93, 10.75, 7.47], [-1.15, 7.65, 7.47], [-3.07, 9.17, 8.97], [-6.12, 6.12, 9.13], [-1.43, 10.83, 10.68], [-4.7, 7.53, 10.69], [-0.0, 9.18, 12.04], [-3.06, 12.24, 12.04], [-1.66, 7.78, 13.39], [-4.46, 10.58, 13.39], [-6.12, 6.12, 14.98], [-3.06, 9.18, 14.98], [-4.46, 7.78, 16.58], [-1.66, 10.58, 16.58], [-3.06, 6.12, 17.93], [-6.12, 9.18, 17.93], [-4.72, 10.84, 19.28], [-1.4, 7.52, 19.28], [-3.06, 9.18, 20.88], [-6.12, 6.12, 20.88], [-1.4, 10.84, 22.48], [-4.72, 7.52, 22.48], [-0.0, 9.18, 23.83], [-3.06, 12.24, 23.83], [-1.52, 7.62, 25.11], [-4.53, 10.63, 25.37], [-7.14, 5.64, 26.7], [-2.79, 9.23, 26.64], [-4.52, 7.54, 27.9], [-2.27, 11.31, 28.87], [-5.09, 10.21, 28.63], [-3.06, 12.29, 7.44], [-4.93, 16.87, 7.47], [-1.15, 13.77, 7.47], [-3.07, 15.29, 8.97], [-6.12, 12.24, 9.13], [-7.56, 4.71, 10.68], [-4.7, 13.65, 10.69], [-0.0, 15.3, 12.04], [-9.18, 6.12, 12.04], [-1.66, 13.9, 13.39], [-4.46, 16.71, 13.39], [-6.12, 12.24, 14.98], [-3.06, 15.3, 14.98], [-4.46, 13.9, 16.58], [-7.78, 4.46, 16.58], [-3.06, 12.24, 17.93], [-6.12, 15.3, 17.93], [-4.72, 16.96, 19.28], [-1.4, 13.64, 19.28], [-3.06, 15.3, 20.88], [-6.12, 12.24, 20.88], [-7.52, 4.72, 22.48], [-4.72, 13.64, 22.48], [-0.0, 15.3, 23.83], [-9.18, 6.12, 23.83], [-1.65, 13.9, 25.14], [-4.63, 16.88, 25.07], [-7.31, 10.98, 27.38], [-2.82, 15.75, 26.4], [-4.26, 14.11, 27.82], [-0.36, 15.09, 28.61], [-6.84, 13.57, 27.76], [-9.18, 6.17, 7.44], [1.2, 4.62, 7.47], [-7.27, 7.65, 7.47], [-9.19, 9.17, 8.97], [6.12, 12.24, 9.13], [-7.56, 10.83, 10.68], [-10.82, 7.53, 10.69], [-6.12, 9.18, 12.04], [3.06, 6.12, 12.04], [-7.78, 7.78, 13.39], [1.66, 4.46, 13.39], [0.0, 0.0, 14.98], [-9.18, 9.18, 14.98], [-10.58, 7.78, 16.58], [-7.78, 10.58, 16.58], [-9.18, 6.12, 17.93], [-0.0, 3.06, 17.93], [1.4, 4.72, 19.28], [-7.52, 7.52, 19.28], [-9.18, 9.18, 20.88], [0.0, 0.0, 20.88], [-7.52, 10.84, 22.48], [-10.84, 7.52, 22.48], [-6.12, 9.18, 23.83], [-9.18, 12.24, 23.83], [-7.86, 7.86, 25.1], [1.6, 4.54, 25.2], [-11.21, 6.39, 27.32], [-9.21, 9.25, 26.79], [-8.28, 7.35, 29.57], [-9.7, 10.97, 29.64], [0.71, 2.15, 29.02], [3.06, 6.17, 7.44], [1.2, 10.75, 7.47], [-7.27, 13.77, 7.47], [3.05, 9.17, 8.97], [-0.0, 6.12, 9.13], [4.69, 10.83, 10.68], [1.43, 7.53, 10.69], [-6.12, 15.3, 12.04], [3.06, 12.24, 12.04], [-7.78, 13.9, 13.39], [1.66, 10.58, 13.39], [-0.0, 6.12, 14.98], [3.06, 9.18, 14.98], [1.66, 7.78, 16.58], [4.46, 10.58, 16.58], [3.06, 6.12, 17.93], [0.0, 9.18, 17.93], [1.4, 10.84, 19.28], [-7.52, 13.64, 19.28], [3.06, 9.18, 20.88], [-0.0, 6.12, 20.88], [4.72, 10.84, 22.48], [1.4, 7.52, 22.48], [-6.12, 15.3, 23.83], [3.06, 12.24, 23.83], [-7.57, 13.7, 25.18], [1.7, 10.46, 25.24], [1.16, 6.82, 26.93], [3.03, 8.78, 26.68], [0.99, 9.94, 29.5], [4.9, 10.18, 27.92], [-1.64, 7.49, 27.81], [3.06, 12.29, 7.44], [-4.93, 4.62, 7.47], [-1.15, 1.53, 7.47], [-3.07, 3.05, 8.97], [-0.0, 12.24, 9.13], [-1.43, 4.71, 10.68], [1.43, 13.65, 10.69], [-0.0, 3.06, 12.04], [-3.06, 6.12, 12.04], [-1.66, 1.66, 13.39], [-4.46, 4.46, 13.39], [-0.0, 12.24, 14.98], [-3.06, 3.06, 14.98], [1.66, 13.9, 16.58], [-1.66, 4.46, 16.58], [3.06, 12.24, 17.93], [-0.0, 15.3, 17.93], [-4.72, 4.72, 19.28], [-1.4, 1.4, 19.28], [-3.06, 3.06, 20.88], [-0.0, 12.24, 20.88], [-1.4, 4.72, 22.48], [1.4, 13.64, 22.48], [-0.0, 3.06, 23.83], [-3.06, 6.12, 23.83], [-1.57, 1.63, 25.39], [-4.6, 4.6, 25.22], [1.15, 13.12, 26.21], [-3.47, 2.86, 26.78], [3.04, 12.97, 29.02], [-1.44, 4.67, 28.06], [-0.0, 12.89, 29.6], [-6.05, 4.89, 42.95], [0.54, 7.08, 42.96], [-9.48, 10.86, 42.69], [0.91, 10.29, 42.7], [-5.64, 7.47, 42.76], [-4.17, 3.07, 42.76], [0.12, 4.5, 42.76], [-1.34, 8.9, 42.75], [-1.99, 11.34, 42.09], [-6.58, 9.81, 42.09], [-3.71, 8.83, 41.46], [-1.81, 3.14, 41.46], [-4.06, 5.55, 41.07], [-1.46, 6.42, 41.07], [1.83, 7.52, 40.24], [-4.87, 2.78, 40.17], [0.86, 4.69, 40.18], [-0.65, 9.19, 40.17], [-6.38, 7.29, 40.18], [-8.88, 9.04, 40.19], [-2.96, 11.02, 39.17], [-5.63, 10.14, 39.17], [-3.29, 7.56, 38.79], [-2.23, 4.41, 38.8], [-5.32, 5.16, 38.04], [-0.2, 6.81, 38.05], [-1.5, 9.17, 37.71], [0.18, 4.18, 37.71], [-4.02, 2.8, 37.71], [-5.7, 7.79, 37.71], [-0.53, 14.67, 37.37], [-8.06, 6.48, 37.38], [-10.46, 8.52, 36.62], [1.87, 12.63, 36.62], [-3.86, 9.22, 36.29], [-1.66, 2.75, 36.29], [-2.76, 5.99, 35.46], [-4.48, 3.57, 35.29], [-5.64, 6.87, 35.29], [-1.05, 8.4, 35.29], [0.11, 5.1, 35.28], [1.83, 7.52, 35.1], [-0.11, 13.52, 34.24], [-8.47, 7.7, 34.31], [0.35, 1.91, 34.0], [3.3, 13.11, 34.0], [-3.49, 8.08, 33.21], [-2.1, 3.89, 33.16], [0.55, 4.29, 32.94], [-1.16, 9.3, 32.87], [-6.13, 7.7, 32.91], [-4.4, 2.68, 32.67], [-4.81, 5.35, 32.42], [-0.82, 6.63, 32.55], [-0.69, 15.25, 31.58], [-7.83, 5.91, 32.04], [-10.22, 8.62, 31.58], [1.69, 12.52, 31.62], [-4.18, 10.81, 31.12], [-1.9, 8.89, 30.4], [-5.24, 8.19, 30.6], [-3.65, 3.32, 29.99], [-0.39, 4.15, 30.6], [-2.87, 6.22, 30.14], [-5.88, 5.44, 29.46], [0.27, 6.92, 29.71], [3.13, 7.95, 42.95], [-2.52, 16.26, 42.96], [-0.3, 13.92, 42.69], [-8.28, 7.23, 42.7], [3.54, 10.53, 42.76], [-7.23, 12.25, 42.76], [-2.94, 13.68, 42.76], [-10.53, 5.83, 42.75], [1.07, 2.15, 42.09], [2.6, 12.87, 42.09], [5.47, 11.89, 41.46], [-4.87, 12.32, 41.46], [-7.12, 14.73, 41.07], [-4.52, 15.6, 41.07], [-7.35, 4.46, 40.24], [-7.93, 11.97, 40.17], [-2.2, 13.87, 40.18], [-9.83, 6.13, 40.17], [2.8, 10.35, 40.18], [0.3, 12.11, 40.19], [0.1, 1.84, 39.17], [3.55, 13.2, 39.17], [-6.35, 16.74, 38.79], [-5.29, 13.59, 38.8], [3.86, 8.22, 38.04], [-3.26, 15.99, 38.05], [-10.69, 6.11, 37.71], [-2.88, 13.36, 37.71], [-7.08, 11.98, 37.71], [3.48, 10.85, 37.71], [2.53, 5.49, 37.37], [1.13, 9.54, 37.38], [-1.28, 11.58, 36.62], [-7.31, 9.57, 36.62], [5.32, 12.28, 36.29], [-4.72, 11.93, 36.29], [-5.82, 15.17, 35.46], [-7.54, 12.75, 35.29], [3.55, 9.93, 35.29], [-10.23, 5.34, 35.29], [-2.95, 14.29, 35.28], [-7.35, 4.46, 35.1], [-9.3, 10.38, 34.33], [0.72, 10.79, 34.32], [-2.68, 11.16, 34.01], [-5.88, 10.08, 33.96], [-6.52, 17.21, 33.18], [-5.08, 13.15, 33.08], [-2.4, 13.58, 32.83], [-10.32, 6.25, 32.82], [3.09, 10.69, 32.91], [-7.43, 11.87, 32.82], [-7.82, 14.48, 32.5], [-3.76, 15.87, 32.44], [2.27, 6.11, 32.19], [1.34, 8.89, 32.14], [-1.0, 11.61, 31.64], [-7.68, 9.54, 31.58], [-1.19, 1.43, 31.1], [-11.18, 5.88, 30.35], [3.96, 10.77, 30.53], [-6.71, 12.17, 30.31], [-3.15, 13.57, 30.37], [-5.85, 15.04, 30.12], [3.24, 7.93, 29.38], [-2.78, 16.58, 29.05]], "relaxed_positions_A": [[-3.06, 6.17, 7.44], [-4.93, 10.75, 7.47], [-1.15, 7.65, 7.47], [-3.07, 9.17, 8.97], [-6.12, 6.12, 9.13], [-1.43, 10.83, 10.68], [-4.7, 7.53, 10.69], [0.0, 9.18, 12.04], [-3.06, 12.24, 12.04], [-1.66, 7.78, 13.39], [-4.46, 10.58, 13.39], [-6.12, 6.12, 14.98], [-3.06, 9.18, 14.98], [-4.46, 7.78, 16.58], [-1.66, 10.58, 16.58], [-3.06, 6.12, 17.93], [-6.12, 9.18, 17.93], [-4.72, 10.84, 19.28], [-1.4, 7.52, 19.28], [-3.06, 9.18, 20.88], [-6.12, 6.12, 20.88], [-1.4, 10.84, 22.48], [-4.72, 7.52, 22.48], [0.0, 9.18, 23.83], [-3.06, 12.24, 23.83], [-1.54, 7.65, 25.16], [-4.53, 10.64, 25.36], [-7.25, 5.7, 26.84], [-2.82, 9.27, 26.66], [-4.57, 7.58, 27.93], [-2.4, 11.3, 28.91], [-5.28, 10.2, 28.73], [-3.06, 12.29, 7.44], [-4.93, 16.87, 7.47], [-1.15, 13.77, 7.47], [-3.07, 15.29, 8.97], [-6.12, 12.24, 9.13], [-7.56, 4.71, 10.68], [-4.7, 13.65, 10.69], [0.0, 15.3, 12.04], [-9.18, 6.12, 12.04], [-1.66, 13.9, 13.39], [-4.46, 16.71, 13.39], [-6.12, 12.24, 14.98], [-3.06, 15.3, 14.98], [-4.46, 13.9, 16.58], [-7.78, 4.46, 16.58], [-3.06, 12.24, 17.93], [-6.12, 15.3, 17.93], [-4.72, 16.96, 19.28], [-1.4, 13.64, 19.28], [-3.06, 15.3, 20.88], [-6.12, 12.24, 20.88], [-7.52, 4.72, 22.48], [-4.72, 13.64, 22.48], [0.0, 15.3, 23.83], [-9.18, 6.12, 23.83], [-1.64, 13.88, 25.16], [-4.58, 16.83, 25.08], [-7.46, 10.94, 27.43], [-2.79, 15.72, 26.46], [-4.31, 14.14, 27.9], [-0.06, 15.18, 28.63], [-6.89, 13.55, 27.78], [-9.18, 6.17, 7.44], [1.2, 4.62, 7.47], [-7.27, 7.65, 7.47], [-9.19, 9.17, 8.97], [6.12, 12.24, 9.13], [-7.56, 10.83, 10.68], [-10.82, 7.53, 10.69], [-6.12, 9.18, 12.04], [3.06, 6.12, 12.04], [-7.78, 7.78, 13.39], [1.66, 4.46, 13.39], [0.0, 0.0, 14.98], [-9.18, 9.18, 14.98], [-10.58, 7.78, 16.58], [-7.78, 10.58, 16.58], [-9.18, 6.12, 17.93], [0.0, 3.06, 17.93], [1.4, 4.72, 19.28], [-7.52, 7.52, 19.28], [-9.18, 9.18, 20.88], [0.0, 0.0, 20.88], [-7.52, 10.84, 22.48], [-10.84, 7.52, 22.48], [-6.12, 9.18, 23.83], [-9.18, 12.24, 23.83], [-7.92, 7.87, 25.16], [1.57, 4.57, 25.21], [-10.96, 6.09, 27.54], [-9.38, 9.2, 26.87], [-8.28, 7.38, 29.68], [-9.69, 11.02, 29.71], [1.32, 2.29, 28.81], [3.06, 6.17, 7.44], [1.2, 10.75, 7.47], [-7.27, 13.77, 7.47], [3.05, 9.17, 8.97], [-0.0, 6.12, 9.13], [4.69, 10.83, 10.68], [1.43, 7.53, 10.69], [-6.12, 15.3, 12.04], [3.06, 12.24, 12.04], [-7.78, 13.9, 13.39], [1.66, 10.58, 13.39], [0.0, 6.12, 14.98], [3.06, 9.18, 14.98], [1.66, 7.78, 16.58], [4.46, 10.58, 16.58], [3.06, 6.12, 17.93], [0.0, 9.18, 17.93], [1.4, 10.84, 19.28], [-7.52, 13.64, 19.28], [3.06, 9.18, 20.88], [0.0, 6.12, 20.88], [4.72, 10.84, 22.48], [1.4, 7.52, 22.48], [-6.12, 15.3, 23.83], [3.06, 12.24, 23.83], [-7.58, 13.7, 25.18], [1.68, 10.48, 25.24], [1.03, 6.82, 26.98], [2.99, 8.77, 26.65], [0.93, 10.1, 29.55], [4.79, 10.21, 27.89], [-1.74, 7.46, 27.89], [3.06, 12.29, 7.44], [-4.93, 4.62, 7.47], [-1.15, 1.53, 7.47], [-3.07, 3.05, 8.97], [-0.0, 12.24, 9.13], [-1.43, 4.71, 10.68], [1.43, 13.65, 10.69], [0.0, 3.06, 12.04], [-3.06, 6.12, 12.04], [-1.66, 1.66, 13.39], [-4.46, 4.46, 13.39], [0.0, 12.24, 14.98], [-3.06, 3.06, 14.98], [1.66, 13.9, 16.58], [-1.66, 4.46, 16.58], [3.06, 12.24, 17.93], [0.0, 15.3, 17.93], [-4.72, 4.72, 19.28], [-1.4, 1.4, 19.28], [-3.06, 3.06, 20.88], [0.0, 12.24, 20.88], [-1.4, 4.72, 22.48], [1.4, 13.64, 22.48], [0.0, 3.06, 23.83], [-3.06, 6.12, 23.83], [-1.48, 1.55, 25.26], [-4.59, 4.61, 25.2], [1.06, 13.15, 26.23], [-3.34, 2.78, 26.45], [3.11, 13.14, 29.02], [-1.7, 4.6, 28.09], [-0.47, 13.02, 29.65], [-6.06, 4.94, 43.03], [0.53, 7.14, 43.03], [-9.48, 10.91, 42.77], [0.9, 10.35, 42.77], [-5.64, 7.52, 42.83], [-4.17, 3.13, 42.83], [0.12, 4.56, 42.83], [-1.35, 8.95, 42.83], [-2.0, 11.39, 42.16], [-6.58, 9.87, 42.16], [-3.71, 8.88, 41.53], [-1.81, 3.2, 41.53], [-4.07, 5.61, 41.14], [-1.46, 6.47, 41.14], [1.82, 7.57, 40.31], [-4.87, 2.84, 40.25], [0.86, 4.74, 40.25], [-0.65, 9.24, 40.24], [-6.38, 7.34, 40.25], [-8.89, 9.1, 40.26], [-2.96, 11.07, 39.25], [-5.63, 10.19, 39.24], [-3.29, 7.61, 38.87], [-2.23, 4.46, 38.87], [-5.32, 5.21, 38.11], [-0.2, 6.86, 38.12], [-1.51, 9.22, 37.78], [0.17, 4.24, 37.78], [-4.02, 2.85, 37.78], [-5.7, 7.84, 37.78], [-0.53, 14.73, 37.44], [-8.06, 6.54, 37.45], [-10.46, 8.58, 36.69], [1.87, 12.68, 36.69], [-3.86, 9.28, 36.36], [-1.67, 2.8, 36.36], [-2.76, 6.04, 35.53], [-4.48, 3.62, 35.36], [-5.64, 6.92, 35.36], [-1.05, 8.45, 35.36], [0.11, 5.16, 35.36], [1.82, 7.57, 35.17], [-0.12, 13.56, 34.32], [-8.46, 7.76, 34.4], [0.37, 1.98, 34.09], [3.29, 13.16, 34.03], [-3.48, 8.1, 33.29], [-2.1, 3.96, 33.22], [0.52, 4.32, 32.99], [-1.15, 9.32, 32.96], [-6.13, 7.76, 33.01], [-4.41, 2.71, 32.8], [-4.78, 5.39, 32.54], [-0.82, 6.66, 32.62], [-0.69, 15.23, 31.64], [-7.83, 5.92, 32.11], [-10.2, 8.66, 31.66], [1.63, 12.59, 31.54], [-4.26, 10.78, 31.16], [-1.92, 8.91, 30.52], [-5.27, 8.17, 30.69], [-3.64, 3.35, 30.33], [-0.3, 4.19, 30.57], [-2.89, 6.28, 30.25], [-5.87, 5.5, 29.59], [0.25, 6.97, 29.76], [3.13, 8.0, 43.03], [-2.53, 16.32, 43.03], [-0.3, 13.97, 42.77], [-8.28, 7.29, 42.77], [3.54, 10.58, 42.83], [-7.23, 12.31, 42.83], [-2.94, 13.74, 42.83], [-10.53, 5.89, 42.83], [1.06, 2.21, 42.16], [2.6, 12.93, 42.16], [5.47, 11.94, 41.53], [-4.87, 12.38, 41.53], [-7.13, 14.79, 41.14], [-4.52, 15.65, 41.14], [-7.36, 4.51, 40.31], [-7.93, 12.02, 40.25], [-2.2, 13.92, 40.25], [-9.84, 6.18, 40.24], [2.8, 10.4, 40.25], [0.3, 12.16, 40.26], [0.1, 1.89, 39.25], [3.55, 13.25, 39.24], [-6.35, 16.8, 38.87], [-5.3, 13.64, 38.87], [3.86, 8.27, 38.11], [-3.26, 16.05, 38.12], [-10.69, 6.16, 37.78], [-2.89, 13.42, 37.78], [-7.08, 12.03, 37.78], [3.48, 10.9, 37.78], [2.53, 5.54, 37.44], [1.12, 9.6, 37.45], [-1.28, 11.64, 36.69], [-7.31, 9.62, 36.69], [5.32, 12.34, 36.36], [-4.73, 11.98, 36.36], [-5.82, 15.22, 35.53], [-7.54, 12.81, 35.36], [3.54, 9.98, 35.36], [-10.23, 5.39, 35.36], [-2.95, 14.34, 35.36], [-7.36, 4.51, 35.17], [-9.31, 10.44, 34.42], [0.73, 10.85, 34.4], [-2.7, 11.18, 34.07], [-5.9, 10.13, 34.04], [-6.51, 17.27, 33.2], [-5.1, 13.22, 33.17], [-2.41, 13.6, 32.92], [-10.32, 6.31, 32.94], [3.08, 10.8, 32.95], [-7.43, 11.94, 32.91], [-7.82, 14.57, 32.56], [-3.8, 15.9, 32.53], [2.27, 6.18, 32.23], [1.33, 8.99, 32.14], [-1.04, 11.61, 31.67], [-7.66, 9.61, 31.64], [-0.97, 1.52, 30.89], [-11.0, 5.9, 30.47], [3.93, 10.85, 30.54], [-6.77, 12.27, 30.4], [-3.28, 13.57, 30.49], [-5.92, 15.16, 30.14], [3.18, 7.99, 29.4], [-2.67, 16.48, 29.15]], "largest_force_eV_per_A": 0.096}, "notes_on_the_results": {"known_limit": "Against measurements of liquid metals on crystals with a gap, this method's works of separation did worse than predicting no change. They are those of ideal, clean faces, and can be many times the measured ones, above all on diamond, SiC and nitrides. Our DFT code often warns that a k-mesh, which is shifted off Γ, lacks the crystal's symmetry. For 107 bulk crystals with that warning, the HSE06 gaps were within 0.1 eV of VASP's. Its effect on the slabs is untested. ", "warnings": ["Cu₂HgSiTe₄'s bare levels, and so the dipole, are those of its partly filled plane, and may be far from a real surface's. So may the line-up, where the crystals hardly bond.", "The Fermi level has reached r²SCAN's own valence band, whose carriers hold it back, so the barriers are less sure. The edges are read just behind the relaxed atoms.", "The joined cell has rearranged, moving an atom of Cu in Cu₂HgSiTe₄ by 3.1 Å, and another search could end elsewhere.", "The crystals have begun to react or mix, and the values include that. These atoms have lost at least half of their shortest bonds to their own crystal, and are bonded to the other: 3 Te of Cu₂HgSiTe₄ (from Si to Zr) and 1 Te of Cu₂HgSiTe₄ (from Cu to Zr).", "Alone, the slab of Cu₂HgSiTe₄ has rearranged, moving an atom of Cu by 1.3 Å. Its bare levels are that slab's, and the work is measured against it."]}, "run_times": ["structure search with the learned potential PET-MAD and D3 (292 atoms): 924 s on 16 vCPUs (Intel Xeon).", "r²SCAN+rVV10 potentials and edges of a bulk crystal in our DFT code (8 atoms): 10 s on 16 vCPUs (AMD EPYC).", "HSE06 band edges of a bulk crystal in our DFT code (8 atoms): 24 s on 16 vCPUs (AMD EPYC).", "r²SCAN+rVV10 relaxation of a slab in our DFT code, 2 runs (292 atoms): 1,162 to 2,217 s each on 60 vCPUs (Intel Xeon).", "r²SCAN+rVV10 single point of a slab in our DFT code, 2 runs (292 atoms): 333 to 395 s each on 60 vCPUs (Intel Xeon).", "r²SCAN+rVV10 relaxation of a slab in our DFT code, 3 runs (132 to 160 atoms): 411 to 730 s each on 16 vCPUs (Intel Xeon).", "r²SCAN+rVV10 single point of a slab in our DFT code, 3 runs (132 to 160 atoms): 131 to 329 s each on 16 vCPUs (Intel Xeon)."]}